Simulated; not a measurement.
{"formula": "FrIF2", "space_group": "R-3m", "property": "effective masses", "method": {"name": "r²SCAN without spin–orbit coupling or phonons, as the bare bands' conductivity masses, averaged over each edge's carriers at 300 K", "program": "The DFT code and BoltzTraP2 26.3.1"}, "notes": ["A carrier's mass is the harmonic mean over directions.", "The distance to the next band is the least at one k-point, among the states within 0.1 eV of the edge.", "Spin–orbit coupling on its heavy atoms can change the masses markedly.", "Spin–orbit coupling splits a degenerate valence top, and can make the holes' density-of-states mass lighter.", "Coordinates of k are in the reciprocal axes of the conventional cell.", "The remaining notes are on the crystal's structure and ground state.", "Nearly all the compounds of Fr from which the hull is built are copies of like elements' compounds, so a missing competing phase is likelier than usual.", "The gap of a halide in r²SCAN is typically 25 to 35% too narrow, by our tests.", "With spin–orbit coupling a gap in r²SCAN is usually too narrow, so it needn't be nearer the real one than the gap without."], "caution": "Some of these results are doubtful; see the notes after them.", "values": {"electron_mass_mₑ": 0.86, "electron_masses_by_direction_mₑ": {"in the ab plane": 1.0, "along c": 0.66}, "electron_density_of_states_mass_mₑ": 0.85, "effective_density_of_conduction_states_at_300_K_per_cm3": 2e+19, "conduction_bottom_at": "zone-boundary point k = (0, 0, 1.5)", "distance_to_the_next_conduction_band_eV": 2.79, "hole_mass_mₑ": 5.2, "hole_masses_by_direction_mₑ": {"in the ab plane": 3.7, "along c": 26}, "hole_density_of_states_mass_mₑ": 8.7, "effective_density_of_valence_states_at_300_K_per_cm3": 6.4e+20, "valence_top_at": "Γ", "distance_to_the_next_valence_band_eV": 0.0}, "structure": {"cell": {"a": 5.124, "c": 18.383}, "sites": [["Fr", "3a", 0, 0, 0], ["I", "3b", 0, 0, 0.5], ["F", "6c", 0, 0, 0.3856]], "relaxed_in": "r²SCAN", "starting_structure": "a guess, made by putting other elements into another crystal's structure, with its cell estimated from like compounds, by learned potentials and a fit to DFT's volumes"}, "ground_state": {"method": "r²SCAN", "program": "dft", "energy_above_hull_meV_per_atom": 0, "magnetic_order": "none"}, "notes_on_the_results": {"notes": ["Two bands meet at the valence top, to within 5 meV."], "on_the_method": {"known_error": "We have no test on bands as narrow as its holes', whose masses depend strongly on the functional, and whose real carriers often hop as small polarons, while in our tests the electrons' masses of 12 semiconductors were 8% off HSE06's."}}, "run_times": {"this_property": ["r²SCAN single point with band energies, 5 runs (4 atoms, 108 k-points): from 12 s (bands at 47 k-points) to 41 s (bands at 320 k-points) on 4 vCPUs (Intel Xeon), summing to 2.0 min.", "BoltzTraP2, band interpolation and Boltzmann transport (4 atoms, 3 bands, 202 irreducible k-points): 7 s on 4 vCPUs (AMD EPYC).", "Together these used 8.7 vCPU-minutes."]}}